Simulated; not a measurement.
{"material": "Pnma IrSi(010) on I-42d ZnGeAs₂(101)", "family": "metals on semiconductors and insulators", "design": {"substrate": "ZnGeAs2", "film": "IrSi", "fit": 1}, "method": "One abrupt interface between two stoichiometric slabs in vacuum, at 0 K, with the film strained to the substrate. Indices are on the axes of each space group's standard setting. Each crystal was relaxed beforehand in r²SCAN+rVV10 in VASP. The learned potential PET-MAD ranked its faces and endings, and with D3 chose the arrangement, and but for magnetic metals and some other magnets set the film's thinning and inner displacements and each slab's far face, which DFT holds as they are. r²SCAN+rVV10 in our DFT code (PAW, 480 eV, dipole correction) relaxed up to 6 Å on each side of the interface, and the same atoms of each slab alone, for up to three pairs of endings. The values are those of the pair with the highest work of separation less the cost of its two cuts, which is the potential's less what the bare slabs gain in DFT. Band edges are those of the unstrained bulk crystals in HSE06, plus any spin–orbit shift from r²SCAN in VASP, lined up by the atoms' potentials in each slab's middle, and followed to the interface along any field there.", "check_against_measurements": {"summary": "The barriers were compared with published measurements on 249 pairs, whatever face was measured and with a pair's two barriers related by its measured gap, and were 0.45 eV off for electrons and 0.53 for holes (root mean square), with the largest misses on wide gaps. Their differences between two substrates under one metal beat predicting none, though for electrons only narrowly without the gaps of over 5 eV, but those between two metals on one substrate didn't: they were 0.44 eV off against 0.38, though 70% of those measured at 0.2 eV or more had the right sign. The works were compared with those of 62 pairs, mostly from liquid drops on ceramics or glass and then raised by 28% (the median by which the solid metals' calculated surface energies exceed their liquids' measured surface tensions), and were 0.76 J/m² too high on average, most of all on nitrides, SiC and diamond, and their differences were worse than predicting none (1.04 against 0.54 J/m²). The dipole is unchecked. Where two metals' barriers were calculated to differ by 0.65 eV or more, the measured difference was typically a third of that, so a ranking of metals is the calculation's, and may not hold in real contacts. The 25 electron barriers that were calculated at 0.6 eV or less, with 1.5 eV or more for holes, were 0.5 eV too low on average. About a fifth of the library was added after this comparison: most of its magnets, ordered alloys and semimetals, every crystal of over 24 atoms, and those with Pr, Nd or a noble gas. Eleven electron barriers with those metals, seven of them Cr's, were then 0.77 eV off, or 0.43 without Cr on BN, which was 2.2 eV too low. Three more were stopped unfinished.", "properties": {"electron barrier": {"bar": "missed, with an error in a change of substrate of 0.63 eV, against a bar of 0.40 and 1.31 for predicting no change", "least_change_taken_as_resolved": "0.65 eV"}, "hole barrier": {"bar": "missed, with an error in a change of substrate of 0.80 eV, against a bar of 0.40 and 1.71 for predicting no change", "least_change_taken_as_resolved": "0.8 eV"}}, "failed": {"a barrier's change between two metals on one substrate": "an error of 0.44 eV, against a bar of 0.40 and 0.38 for predicting no change", "work of separation": "an error in a change of 1.04 J/m², against a bar of 0.45 and 0.54 for predicting no change"}}, "known_limit": "Against measurements of liquid metals on crystals with a gap, this method's works of separation did worse than predicting no change. They are those of ideal, clean faces, and can be many times the measured ones, above all on diamond, SiC and nitrides. Our DFT code often warns that a k-mesh, which is shifted off Γ, lacks the crystal's symmetry. For 107 bulk crystals with that warning, the HSE06 gaps were within 0.1 eV of VASP's. Its effect on the slabs is untested.", "warnings": ["Nothing tests how far the two crystals would react in time, or whether this interface could be grown. Other faces, endings or oxygen contents can give very different values."], "caution": "Some of these results are doubtful; see the notes after them.", "substrate": {"formula": "ZnGeAs2", "space_group": "I-42d", "lattice_lengths_A": [5.655, 5.655, 11.166], "face": "(101)", "cells_in_the_ending": 2, "outer_planes_before_relaxing": "Zn, As at 0.6 Å, Zn at 1.3 Å, As₂ at 1.9 Å", "on_the_relaxed_bare_face": "each element's outermost atom lies at a depth of 0.0 Å for As, 0.5 Å for Zn and 2.1 Å for Ge", "hse06_gap_eV": 1.02, "r2scan_rvv10_gap_without_spin_orbit_coupling_eV": 0.65, "spin_orbit_coupling_included": true, "bare_ionisation_energy_eV": 4.98, "bare_electron_affinity_eV": 3.95}, "film": {"formula": "IrSi", "space_group": "Pnma", "lattice_lengths_A": [5.529, 3.248, 6.244], "face": "(010)", "cells_in_the_ending": 1, "outer_planes_before_relaxing": "Ir₂Si₂, Ir₂Si₂ at 1.6 Å", "on_the_relaxed_bare_face": "each element's outermost atom lies at a depth of 0.0 Å for Si and 0.1 Å for Ir", "note": "The lattice lengths are the unstrained crystal's, and the bare levels the strained film's.", "bare_work_function_eV": 5.04}, "fit": "2 cells of IrSi(010) on 2 of ZnGeAs₂(101), with [100] along [010], in 70.8 Å² and 144 atoms; the film is strained by +2.3% and +0.2% in the plane and −3.0% along its normal", "values": {"electron_barrier_eV": 0.71, "hole_barrier_eV": 0.32, "work_of_separation_J_per_m2": 1.67, "shortest_distance_across_A": 2.39, "interface_dipole_eV": 0.38}, "standard_errors": {}, "definitions": {"electron_barrier_eV": "The substrate's conduction edge less the Fermi level.", "hole_barrier_eV": "The Fermi level less the substrate's valence edge.", "work_of_separation_J_per_m2": "The energy to part the interface into two relaxed slabs, with the film still strained.", "shortest_distance_across_A": "The shortest distance between an atom of the substrate and one of the film.", "interface_dipole_eV": "How far joining raises the film's levels against the substrate's, from where a common vacuum level puts them."}, "search": ["the learned potential PET-MAD, with D3's dispersion, relaxed 32 placings, and has a work of separation of 1.67 J/m² for this one", "ZnGeAs₂(101) is made neutral by a partly filled outer plane, and ends, before relaxing and in 2 cells of its face, in Zn, As at 0.6 Å, Zn at 1.3 Å, As₂ at 1.9 Å", "IrSi ends, before relaxing and in one cell of its face, in Ir₂Si₂, Ir₂Si₂ at 1.6 Å"], "other_endings": [], "bonding": "shortest distance across 2.39 Å (Si–As, the film's atom first); contacts within 1.17 times their covalent radii and 0.7 Å of both atoms' shortest: Si–As 2.8 per nm² at 2.39–2.41 Å, Ir–Zn 5.7 per nm² at 2.48–2.66 Å, Si–Ge 1.4 per nm² at 2.48 Å, Ir–As 4.2 per nm² at 2.49–3.00 Å, Si–Zn 1.4 per nm² at 2.62 Å", "structure": {"cell_A": [[5.655, 0.0, 0.0], [0.0, 12.516, 0.0], [0.0, 0.0, 50.4]], "symbols": "Zn As Zn As As Ge Ge As As Ge Ge As As Zn Zn As As Zn Zn As As Ge Ge As As Ge Ge As As Zn Zn As As Zn Zn As As Ge Ge As As Ge Ge As As Zn Zn As As Zn Zn As As Ge Ge As As Ge Ge As As Zn Zn As As Zn Zn As As Ge Ge As As Ge Ge As As Zn As Zn Ir Ir Si Si Ir Ir Si Si Ir Ir Si Si Ir Ir Si Si Ir Ir Si Si Ir Ir Si Si Ir Ir Si Si Ir Ir Si Si Ir Ir Si Si Ir Ir Si Si Ir Ir Si Si Ir Ir Si Si Ir Ir Si Si Ir Ir Si Si Ir Ir Si Si Ir Ir Si Si", "substrate_atoms": 80, "positions_from_the_learned_potential_A": [[0.07, 0.33, 7.02], [1.78, 1.78, 6.5], [0.45, 3.4, 7.73], [4.09, 11.47, 7.96], [1.59, 5.56, 7.87], [2.82, 0.98, 8.56], [0.31, 7.19, 9.07], [1.46, 9.24, 8.97], [4.26, 2.87, 9.23], [5.64, 11.01, 9.82], [2.86, 4.76, 9.81], [1.41, 0.39, 10.49], [4.17, 6.7, 10.54], [0.03, 2.29, 11.12], [2.75, 8.64, 11.04], [4.24, 10.44, 11.74], [1.43, 4.19, 11.73], [2.83, 12.32, 12.36], [0.0, 6.06, 12.36], [4.24, 1.69, 13.0], [1.41, 7.95, 13.0], [2.83, 3.57, 13.62], [0.0, 9.83, 13.62], [1.41, 11.72, 14.26], [4.24, 5.46, 14.26], [0.0, 1.08, 14.89], [2.83, 7.34, 14.89], [1.41, 2.97, 15.51], [4.24, 9.22, 15.51], [0.0, 4.85, 16.15], [2.83, 11.11, 16.15], [4.24, 0.48, 16.78], [1.42, 6.74, 16.78], [2.83, 2.36, 17.41], [0.0, 8.62, 17.41], [4.24, 4.25, 18.04], [1.41, 10.5, 18.04], [2.83, 6.13, 18.67], [0.0, 12.39, 18.67], [1.41, 1.75, 19.3], [4.24, 8.01, 19.3], [0.0, 3.64, 19.93], [2.83, 9.9, 19.93], [1.41, 5.52, 20.56], [4.24, 11.78, 20.56], [0.0, 7.41, 21.19], [2.83, 1.15, 21.19], [4.24, 3.03, 21.82], [1.42, 9.29, 21.82], [2.83, 4.92, 22.45], [0.0, 11.17, 22.45], [4.24, 6.8, 23.09], [1.41, 0.54, 23.09], [2.83, 8.68, 23.71], [0.0, 2.43, 23.71], [1.41, 4.31, 24.34], [4.24, 10.57, 24.34], [0.0, 6.19, 24.98], [2.83, 12.45, 24.98], [1.41, 8.08, 25.6], [4.24, 1.82, 25.6], [0.06, 10.02, 26.19], [2.79, 3.65, 26.26], [4.23, 5.53, 26.84], [1.43, 11.92, 26.89], [2.89, 7.45, 27.41], [5.57, 1.22, 27.63], [4.2, 9.42, 27.97], [1.42, 3.05, 28.21], [2.9, 11.36, 28.76], [0.01, 4.95, 28.72], [1.41, 6.9, 29.23], [4.33, 0.55, 29.73], [0.1, 8.9, 29.72], [2.67, 2.3, 30.23], [0.95, 11.19, 30.36], [4.15, 4.25, 30.55], [2.51, 5.94, 31.1], [4.37, 8.41, 31.61], [2.94, 10.37, 31.55], [3.89, 2.61, 43.74], [1.06, 3.2, 43.74], [2.9, 10.96, 43.9], [0.07, 1.1, 43.9], [3.94, 0.01, 42.48], [1.11, 12.05, 42.48], [5.0, 4.11, 42.4], [2.17, 1.69, 42.41], [3.94, 2.59, 40.76], [1.11, 3.2, 40.76], [2.92, 11.11, 40.82], [0.09, 0.95, 40.82], [3.98, 0.04, 39.24], [1.16, 12.01, 39.24], [4.99, 4.09, 39.24], [2.16, 1.71, 39.24], [3.97, 2.59, 37.72], [1.13, 3.16, 37.68], [2.9, 11.18, 37.62], [0.14, 0.94, 37.61], [3.96, 0.14, 36.05], [1.14, 12.07, 35.92], [5.01, 3.9, 35.99], [2.15, 1.82, 35.93], [4.0, 2.61, 34.18], [1.17, 3.06, 34.12], [2.96, 11.15, 34.46], [0.09, 0.9, 34.2], [4.03, 12.4, 32.81], [1.2, 11.79, 32.82], [5.06, 4.27, 32.78], [2.21, 1.53, 32.6], [3.89, 8.86, 43.74], [1.06, 9.45, 43.74], [2.9, 4.7, 43.9], [0.07, 7.36, 43.9], [3.94, 6.26, 42.48], [1.11, 5.79, 42.48], [5.0, 10.37, 42.4], [2.17, 7.95, 42.41], [3.94, 8.85, 40.76], [1.11, 9.46, 40.76], [2.92, 4.85, 40.82], [0.09, 7.21, 40.82], [3.98, 6.3, 39.24], [1.16, 5.75, 39.24], [4.99, 10.35, 39.24], [2.16, 7.96, 39.24], [3.94, 8.88, 37.73], [1.12, 9.47, 37.68], [2.94, 4.77, 37.67], [0.06, 7.21, 37.67], [3.96, 6.21, 36.1], [1.12, 5.67, 36.17], [5.01, 10.48, 36.2], [2.18, 7.88, 36.2], [3.96, 8.92, 34.81], [1.15, 9.45, 34.67], [2.95, 4.74, 34.41], [0.09, 7.26, 34.66], [4.05, 6.51, 33.22], [1.21, 5.78, 33.21], [5.07, 10.2, 33.07], [2.14, 7.91, 33.25]], "relaxed_positions_A": [[0.07, 0.33, 7.02], [1.78, 1.78, 6.5], [0.45, 3.4, 7.73], [4.09, 11.47, 7.96], [1.59, 5.56, 7.87], [2.82, 0.98, 8.56], [0.31, 7.19, 9.07], [1.46, 9.24, 8.97], [4.26, 2.87, 9.23], [5.64, 11.01, 9.82], [2.86, 4.76, 9.81], [1.41, 0.39, 10.49], [4.17, 6.7, 10.54], [0.03, 2.29, 11.12], [2.75, 8.64, 11.04], [4.24, 10.44, 11.74], [1.43, 4.19, 11.73], [2.83, 12.32, 12.36], [0.0, 6.06, 12.36], [4.24, 1.69, 13.0], [1.41, 7.95, 13.0], [2.83, 3.57, 13.62], [0.0, 9.83, 13.62], [1.41, 11.72, 14.26], [4.24, 5.46, 14.26], [0.0, 1.08, 14.89], [2.83, 7.34, 14.89], [1.41, 2.97, 15.51], [4.24, 9.22, 15.51], [0.0, 4.85, 16.15], [2.83, 11.11, 16.15], [4.24, 0.48, 16.78], [1.42, 6.74, 16.78], [2.83, 2.36, 17.41], [0.0, 8.62, 17.41], [4.24, 4.25, 18.04], [1.41, 10.5, 18.04], [2.83, 6.13, 18.67], [0.0, 12.39, 18.67], [1.41, 1.75, 19.3], [4.24, 8.01, 19.3], [0.0, 3.64, 19.93], [2.83, 9.9, 19.93], [1.41, 5.52, 20.56], [4.24, 11.78, 20.56], [0.0, 7.41, 21.19], [2.83, 1.15, 21.19], [4.24, 3.03, 21.82], [1.42, 9.29, 21.82], [2.83, 4.92, 22.45], [0.0, 11.17, 22.45], [4.24, 6.8, 23.09], [1.41, 0.54, 23.09], [2.83, 8.68, 23.71], [0.0, 2.43, 23.71], [1.41, 4.31, 24.34], [4.24, 10.57, 24.34], [0.0, 6.19, 24.98], [2.83, 12.45, 24.98], [1.41, 8.08, 25.6], [4.24, 1.82, 25.6], [0.07, 10.03, 26.19], [2.78, 3.64, 26.26], [4.24, 5.52, 26.84], [1.44, 11.92, 26.9], [2.89, 7.43, 27.4], [5.55, 1.2, 27.68], [4.19, 9.4, 27.96], [1.43, 3.01, 28.21], [2.9, 11.32, 28.78], [0.03, 4.92, 28.7], [1.43, 6.85, 29.24], [4.28, 0.52, 29.86], [0.11, 8.86, 29.69], [2.63, 2.3, 30.26], [0.92, 11.16, 30.33], [4.2, 4.18, 30.52], [2.59, 5.88, 31.1], [4.35, 8.43, 31.6], [2.92, 10.42, 31.54], [3.87, 2.63, 43.7], [1.05, 3.22, 43.7], [2.88, 10.99, 43.86], [0.06, 1.13, 43.86], [3.93, 0.03, 42.44], [1.1, 12.08, 42.44], [4.98, 4.14, 42.36], [2.15, 1.72, 42.37], [3.92, 2.62, 40.72], [1.1, 3.23, 40.72], [2.91, 11.13, 40.78], [0.08, 0.98, 40.78], [3.97, 0.07, 39.2], [1.14, 12.04, 39.2], [4.98, 4.12, 39.2], [2.15, 1.73, 39.2], [3.96, 2.59, 37.68], [1.12, 3.18, 37.61], [2.9, 11.26, 37.53], [0.13, 0.96, 37.53], [4.0, 0.18, 35.83], [1.17, 12.09, 35.85], [4.98, 3.96, 35.96], [2.16, 1.83, 35.89], [3.98, 2.67, 34.15], [1.14, 3.14, 34.15], [2.94, 11.11, 34.37], [0.1, 0.99, 34.14], [4.03, 12.47, 32.8], [1.2, 11.84, 32.81], [5.06, 4.32, 32.75], [2.2, 1.61, 32.6], [3.87, 8.89, 43.7], [1.05, 9.48, 43.7], [2.88, 4.73, 43.86], [0.06, 7.39, 43.86], [3.93, 6.29, 42.44], [1.1, 5.82, 42.44], [4.98, 10.4, 42.36], [2.15, 7.98, 42.37], [3.92, 8.88, 40.72], [1.1, 9.49, 40.72], [2.91, 4.88, 40.78], [0.08, 7.24, 40.78], [3.97, 6.33, 39.2], [1.14, 5.78, 39.2], [4.98, 10.38, 39.2], [2.15, 7.99, 39.2], [3.93, 8.93, 37.66], [1.11, 9.51, 37.65], [2.93, 4.78, 37.61], [0.06, 7.24, 37.64], [3.96, 6.25, 36.08], [1.13, 5.71, 36.13], [5.02, 10.52, 36.12], [2.16, 7.92, 36.16], [3.92, 8.91, 34.8], [1.12, 9.49, 34.64], [2.92, 4.79, 34.36], [0.1, 7.3, 34.62], [4.03, 6.56, 33.22], [1.2, 5.85, 33.15], [5.07, 10.23, 33.03], [2.12, 7.99, 33.12]], "largest_force_eV_per_A": 0.051}, "notes_on_the_results": {"warnings": ["ZnGeAs₂'s bare levels, and so the dipole, are those of its partly filled plane, and may be far from a real surface's. So may the line-up, where the crystals hardly bond."]}, "run_times": ["structure search with the learned potential PET-MAD and D3 (144 atoms): 384 s on 16 vCPUs (AMD EPYC).", "r²SCAN+rVV10 potentials and edges of a bulk crystal in our DFT code (8 atoms): 7 s on 16 vCPUs (Intel Xeon).", "HSE06 band edges of a bulk crystal in our DFT code (8 atoms): 28 s on 16 vCPUs (Intel Xeon).", "r²SCAN+rVV10 relaxation of a slab in our DFT code, 3 runs (64 to 144 atoms): 68 to 831 s each on 16 vCPUs (Intel Xeon).", "r²SCAN+rVV10 single point of a slab in our DFT code (144 atoms): 235 s on 60 vCPUs (Intel Xeon).", "r²SCAN+rVV10 single point of a slab in our DFT code, 2 runs (64 to 80 atoms): 115 to 180 s each on 16 vCPUs (AMD EPYC, Intel Xeon)."]}